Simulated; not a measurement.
{"property": "binding of a point defect to a dislocation", "host": "Au", "host_structure": "fcc", "dislocation": "1/2⟨110⟩ edge dislocation", "burgers_vector": "1/2⟨110⟩, 2.89 Å long", "line": "⟨112⟩", "glide_plane": "{111}", "defect": "Co in place of Au", "series": ["Substitutes for Au, and its vacancy, at the 1/2⟨110⟩ edge dislocation in Au, by defect", "Co in place of Au at the dislocations of Au, by dislocation", "Substitutional Co at the 1/2⟨110⟩ edge dislocation in fcc elements, by host"], "definition": "The defect's energy in the perfect crystal less that at its best place found at the core, each over the same cell without it, so that a positive value means attraction. The defect is defined by the atoms added and removed, and may take any shape.", "cell": "A periodic cell of 744 atoms, 10.0 Å long along the line, has two straight dislocations of opposite sign. Each lies 26 Å from the nearest other, and the cell was strained to cancel its mean normal stresses across the line, which leaves shear stresses of up to 0.5 GPa. Like dislocations repeat every 45 Å on a glide plane, which makes a split or spread core narrower than a lone one. One dislocation takes the defect.", "method": "Plane-wave PAW DFT in our DFT code, at 0 K, with no vibrations or spin–orbit coupling. Every run has a cutoff of 330 eV (the middle of its fade, and below the program's default for many elements), with our DFT code's larger frozen core for Au, and Gaussian smearing of 0.25 eV. PBEsol relaxed the structures, at its own lattice. The values in r²SCAN and RPBE are single points on those, scaled to each one's own volume. Each supercell's energy follows our DFT code's search for lower electronic states, magnetic ones included. The reference is a perfect supercell of 288 atoms with the same length along the line. Forces are under 0.02 eV/Å, with the atoms over 12 Å across the line from the defect held, on a 1×1×2 k-mesh that is shifted by a quarter step. Half-shifted meshes of 1×2×6 and 3×3×6 in the two cells, run from the same moments with no new search, change PBEsol's binding by -0.05 eV, which is added to each method's value. They also decide between places within 0.08 eV.", "search": "At the core the learned potential PET-OMat made 38 relaxations, from unlike sites and from random leaps. DFT relaxed 5 structures: the lowest of those and some sites picked for their strain or bonding. The perfect crystal was searched likewise, with 1 in DFT.", "known_errors": "This kind of calculation narrowly missed its check against measurements. r²SCAN gave 9 of 13 bindings within a factor of 1.5 (median error 18%), while H in Al, N in Fe, O in Ta and Ag in Al were 36 to 70% too weak. Differences between like cases had 13 of 16 signs right, but a median error of 53%, where 50% was allowed. That covers only the hosts Al, Fe, Ni, Cu, Ag, Ta and W. In a test with embedded-atom potentials, this cell bound a vacancy 16% more strongly in Al and 26% more strongly in Cu than a cell over twice as wide. In 5 DFT repeats, a line at least half as long again changed the binding by 0.015 eV (3%) on average. In 11 random cases, a search twice as wide and from another seed changed none by over 0.03 eV (3%). On nine bindings in Al, Cu, Mo and W, eight of them in smaller cells, r²SCAN in VASP differed by 0.012 eV (2%) on average, and by at most 0.035 eV (9%). On 27 in Al, Nb and Ta it differed by 0.029 eV (4%) on average, and most for Fe, whose moments differed too: by 0.12 eV (14%) in Ta, and by 0.23 eV in Nb, where our DFT code found no binding. In 58 tests of r²SCAN, PBEsol and RPBE on small cells, these settings gave forces within 0.5% of those at 600 eV with the default cores.", "binding_energy_eV": {"PBEsol": 0.09, "r²SCAN": 0.05, "RPBE": 0.04}, "agreement": "All find attraction. They span 0.05 eV, or 83% of their mean size.", "by_place": {"about": "PBEsol's binding at each unlike place that it relaxed, on the relaxations' mesh, plus the finer meshes' change of the best place's binding. So the other rows can be 0.1 eV off.", "columns": ["x from the core's middle (Å)", "y", "the clean site's volume (% over the crystal's)", "nearest atoms", "binding (eV)"], "rows": [[-5.5, -0.9, -1.3, "11 Au at 2.66–2.91 Å", 0.09], [6.8, -0.9, -1.1, "11 Au at 2.66–2.90 Å", 0.09], [-4.2, -0.9, -1.4, "11 Au at 2.66–2.91 Å", 0.08], [15.3, -0.4, 0.0, "12 Au at 2.79–2.85 Å", 0.0, "between the dislocations"], [-4.8, 1.6, 5.3, "12 Au at 2.72–3.35 Å", -0.21]]}, "structures_in_PBEsol": {"about": "Of the main states. Atoms are given in Å from the guest, with z along the line, and at the core y normal to {111}. The crystal's nearest neighbours are 2.89 Å apart. A Löwdin charge depends on its basis, and suits only a comparison of the two places.", "clean_core": {"atoms_unlike_the_crystal's_by_common_neighbour_analysis_in_5.00_ang_of_line": {"hcp": 10, "other": 9}}, "at_the_core": {"ang_from_the_core's_middle": 5.6, "side": "the extra half-plane's (compressed)", "clean_site's_Voronoi_volume_percent_over_the_crystal's": -1.3, "nearest_atoms": "11 Au at 2.66–2.91 Å", "ang_off_its_site": 0.06, "host_atoms_that_moved_over_0.3_bonds": 0, "Lowdin_charge_e": 0.25, "moment_added_to_the_cell_muB": 1.6, "guest's_Hirshfeld_moment_muB": 1.71, "atoms": ["Co 0.00 0.00 0.00", "Au 2.66 0.07 -0.16", "Au -2.67 0.21 0.14", "Au 1.33 0.06 2.34", "Au -1.33 0.13 -2.36", "Au -0.69 2.37 1.15", "Au 0.78 2.34 -1.24", "Au 1.27 -2.32 -0.84", "Au -1.50 -2.23 -0.76", "Au -0.11 -2.30 1.66", "Au -1.37 0.08 2.56", "Au 1.36 0.00 -2.57", "Au 2.41 2.45 1.29", "Au -2.28 2.56 -1.37", "Au 2.70 -2.38 1.61", "Au -0.12 -2.35 -3.33", "Au -2.94 -2.22 1.77"]}, "in_the_perfect_crystal": {"nearest_atoms": "12 Au at 2.82–2.83 Å", "ang_off_its_site": 0.0, "host_atoms_that_moved_over_0.3_bonds": 0, "Lowdin_charge_e": 0.28, "moment_added_to_the_cell_muB": 1.8, "guest's_Hirshfeld_moment_muB": 1.78, "atoms": ["Co 0.00 0.00 0.00", "Au 0.00 2.31 -1.63", "Au 0.00 -2.31 1.63", "Au -2.82 0.00 0.00", "Au 2.82 0.00 0.00", "Au -1.41 2.31 0.82", "Au 1.41 -2.31 -0.82", "Au 1.42 2.31 0.82", "Au -1.41 -2.31 -0.82", "Au -1.41 0.00 -2.45", "Au 1.41 0.00 2.45", "Au 1.41 0.00 -2.46", "Au -1.41 0.00 2.46", "Au -2.89 2.36 -1.67", "Au 2.89 -2.36 1.67", "Au 2.89 2.36 -1.67", "Au -2.89 -2.36 1.67", "Au 0.00 2.36 3.35", "Au 0.00 -2.36 -3.35"]}}, "run_times": ["PBEsol relaxation of the host alone in the dipole's cell, with a search for lower electronic states, in our DFT code (744 atoms): 308 s on one H100.", "a search of a defect's sites and shapes, with the learned potential PET-OMat, 2 runs (288 to 744 atoms): 94 to 101 s each on 16 vCPUs (AMD EPYC 9755).", "PBEsol relaxation of the defect in the dipole's cell, with a search for lower electronic states, in our DFT code, 5 runs (744 atoms): 237 to 271 s each on one H100.", "PBEsol single point of the host alone in the dipole's cell, on a finer mesh, in our DFT code (744 atoms): 56 s on one H100.", "PBEsol single point of the defect in the dipole's cell, on a finer mesh, in our DFT code, 3 runs (744 atoms): 235 to 346 s each on one H100.", "r²SCAN single point of the defect in the dipole's cell, with a search for lower electronic states, in our DFT code (744 atoms): 487 s on one H100.", "r²SCAN single point of the host alone in the dipole's cell, with a search for lower electronic states, in our DFT code (744 atoms): 338 s on one H100.", "RPBE single point of the defect in the dipole's cell, with a search for lower electronic states, in our DFT code (744 atoms): 338 s on one H100.", "RPBE single point of the host alone in the dipole's cell, with a search for lower electronic states, in our DFT code (744 atoms): 200 s on one H100.", "PBEsol relaxation of the host alone in the perfect supercell, with a search for lower electronic states, in our DFT code (288 atoms): 30 s on one H100.", "PBEsol relaxation of the defect in the perfect supercell, with a search for lower electronic states, in our DFT code (288 atoms): 53 s on one H100.", "PBEsol single point of the host alone in the perfect supercell, on a finer mesh, in our DFT code (288 atoms): 30 s on one H100.", "PBEsol single point of the defect in the perfect supercell, on a finer mesh, in our DFT code (288 atoms): 87 s on one H100.", "r²SCAN single point of the defect in the perfect supercell, with a search for lower electronic states, in our DFT code (288 atoms): 64 s on one H100.", "r²SCAN single point of the host alone in the perfect supercell, with a search for lower electronic states, in our DFT code (288 atoms): 42 s on one H100.", "RPBE single point of the defect in the perfect supercell, with a search for lower electronic states, in our DFT code (288 atoms): 67 s on one H100.", "RPBE single point of the host alone in the perfect supercell, with a search for lower electronic states, in our DFT code (288 atoms): 31 s on one H100."]}